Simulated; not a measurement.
{"material": "Cmcm NiB(110) on Fd-3m Y₂Ti₂O₇(110)", "family": "metals on semiconductors and insulators", "design": {"substrate": "Y2Ti2O7", "film": "NiB", "fit": 1}, "method": "One abrupt interface between two stoichiometric slabs in vacuum, at 0 K, with the film strained to the substrate. Indices are on the axes of each space group's standard setting. Each crystal was relaxed beforehand in r²SCAN+rVV10 in VASP. The learned potential PET-MAD ranked its faces and endings, and with D3 chose the arrangement, and but for magnetic metals and some other magnets set the film's thinning and inner displacements and each slab's far face, which DFT holds as they are. r²SCAN+rVV10 in our DFT code (PAW, 480 eV, dipole correction) relaxed up to 6 Å on each side of the interface, and the same atoms of each slab alone, for up to three pairs of endings. The values are those of the pair with the highest work of separation less the cost of its two cuts, which is the potential's less what the bare slabs gain in DFT. Band edges are those of the unstrained bulk crystals in HSE06, plus any spin–orbit shift from r²SCAN in VASP, lined up by the atoms' potentials in each slab's middle, and followed to the interface along any field there.", "check_against_measurements": {"summary": "The barriers were compared with published measurements on 249 pairs, whatever face was measured and with a pair's two barriers related by its measured gap, and were 0.45 eV off for electrons and 0.53 for holes (root mean square), with the largest misses on wide gaps. Their differences between two substrates under one metal beat predicting none, though for electrons only narrowly without the gaps of over 5 eV, but those between two metals on one substrate didn't: they were 0.44 eV off against 0.38, though 70% of those measured at 0.2 eV or more had the right sign. The works were compared with those of 62 pairs, mostly from liquid drops on ceramics or glass and then raised by 28% (the median by which the solid metals' calculated surface energies exceed their liquids' measured surface tensions), and were 0.76 J/m² too high on average, most of all on nitrides, SiC and diamond, and their differences were worse than predicting none (1.04 against 0.54 J/m²). The dipole is unchecked. Where two metals' barriers were calculated to differ by 0.65 eV or more, the measured difference was typically a third of that, so a ranking of metals is the calculation's, and may not hold in real contacts. The 25 electron barriers that were calculated at 0.6 eV or less, with 1.5 eV or more for holes, were 0.5 eV too low on average. About a fifth of the library was added after this comparison: most of its magnets, ordered alloys and semimetals, every crystal of over 24 atoms, and those with Pr, Nd or a noble gas. Eleven electron barriers with those metals, seven of them Cr's, were then 0.77 eV off, or 0.43 without Cr on BN, which was 2.2 eV too low. Three more were stopped unfinished.", "properties": {"electron barrier": {"bar": "missed, with an error in a change of substrate of 0.63 eV, against a bar of 0.40 and 1.31 for predicting no change", "least_change_taken_as_resolved": "0.65 eV"}, "hole barrier": {"bar": "missed, with an error in a change of substrate of 0.80 eV, against a bar of 0.40 and 1.71 for predicting no change", "least_change_taken_as_resolved": "0.8 eV"}}, "failed": {"a barrier's change between two metals on one substrate": "an error of 0.44 eV, against a bar of 0.40 and 0.38 for predicting no change", "work of separation": "an error in a change of 1.04 J/m², against a bar of 0.45 and 0.54 for predicting no change"}}, "known_limit": "Against measurements of liquid metals on crystals with a gap, this method's works of separation did worse than predicting no change. They are those of ideal, clean faces, and can be many times the measured ones, above all on diamond, SiC and nitrides. Our DFT code often warns that a k-mesh, which is shifted off Γ, lacks the crystal's symmetry. For 107 bulk crystals with that warning, the HSE06 gaps were within 0.1 eV of VASP's. Its effect on the slabs is untested.", "warnings": ["Nothing tests how far the two crystals would react in time, or whether this interface could be grown. Other faces, endings or oxygen contents can give very different values."], "caution": "Some of these results are doubtful; see the notes after them.", "substrate": {"formula": "Y2Ti2O7", "space_group": "Fd-3m", "lattice_lengths_A": [10.079, 10.079, 10.079], "face": "(110)", "cells_in_the_ending": 1, "outer_planes_before_relaxing": "O₂, YTi at 0.3 Å, O₂ at 0.6 Å, Y₂Ti₂O₆ at 2.1 Å (the cut goes through a plane of O₄, and leaves it partly filled, with O₂)", "on_the_relaxed_bare_face": "each element's outermost atom lies at a depth of 0.0 Å for O, 0.3 Å for Y and 0.3 Å for Ti", "hse06_gap_eV": 4.5, "r2scan_rvv10_gap_without_spin_orbit_coupling_eV": 3.29, "spin_orbit_coupling_included": true, "bare_ionisation_energy_eV": 7.03, "bare_electron_affinity_eV": 2.53}, "film": {"formula": "NiB", "space_group": "Cmcm", "lattice_lengths_A": [2.908, 7.304, 2.959], "face": "(110)", "cells_in_the_ending": 1, "outer_planes_before_relaxing": "Ni, B at 0.8 Å, B at 1.1 Å, Ni at 1.9 Å", "on_the_relaxed_bare_face": "each element's outermost atom lies at a depth of 0.0 Å for B and 0.0 Å for Ni", "note": "The lattice lengths are the unstrained crystal's, and the bare levels the strained film's.", "bare_work_function_eV": 4.87}, "fit": "6 cells of NiB(110) on 1 of Y₂Ti₂O₇(110), with [1-14] along [1-10], in 71.8 Å² and 228 atoms; the film is strained by +4.7% and −1.7% in the plane and −1.4% along its normal", "values": {"electron_barrier_eV": 0.94, "hole_barrier_eV": 3.56, "work_of_separation_J_per_m2": 1.27, "shortest_distance_across_A": 1.39, "interface_dipole_eV": 1.4}, "standard_errors": {}, "definitions": {"electron_barrier_eV": "The substrate's conduction edge less the Fermi level.", "hole_barrier_eV": "The Fermi level less the substrate's valence edge.", "work_of_separation_J_per_m2": "The energy to part the interface into two relaxed slabs, with the film still strained.", "shortest_distance_across_A": "The shortest distance between an atom of the substrate and one of the film.", "interface_dipole_eV": "How far joining raises the film's levels against the substrate's, from where a common vacuum level puts them."}, "search": ["the learned potential PET-MAD, with D3's dispersion, relaxed 32 placings, and has a work of separation of 1.23 J/m² for this one", "Y₂Ti₂O₇ ends, before relaxing and in one cell of its face, in O₂, YTi at 0.3 Å, O₂ at 0.6 Å, Y₂Ti₂O₆ at 2.1 Å (the cut goes through a plane of O₄, and leaves it partly filled, with O₂)", "NiB ends, before relaxing and in one cell of its face, in Ni, B at 0.8 Å, B at 1.1 Å, Ni at 1.9 Å"], "other_endings": [], "bonding": "shortest distance across 1.39 Å (B–O, the film's atom first); contacts within 1.17 times their covalent radii and 0.7 Å of both atoms' shortest: B–O 1.4 per nm² at 1.39 Å, Ni–O 2.8 per nm² at 1.88–2.00 Å, B–Ti 1.4 per nm² at 2.44 Å, Ni–Ti 1.4 per nm² at 2.66 Å, Ni–Y 2.8 per nm² at 2.91–3.50 Å, B–Y 2.8 per nm² at 3.05–3.20 Å", "structure": {"cell_A": [[7.127, 0.0, 0.0], [0.0, 10.079, 0.0], [0.0, 0.0, 46.08]], "symbols": "O O Y Ti O O Y Y Ti Ti O O O O O O O O O O Y Y Ti Ti O O O O Y Y Ti Ti O O O O O O O O O O Y Y Ti Ti O O O O Y Y Ti Ti O O O O O O O O O O Y Y Ti Ti O O O O Y Y Ti Ti O O O O O O O O O O Y Y Ti Ti O O O O Y Y Ti Ti O O O O O O O O O O Y Y Ti Ti O O O O Y Y Ti Ti O O O O O O O O Y Ti O O Ni B B Ni Ni B B Ni Ni B B Ni Ni B B Ni Ni B B Ni Ni B B Ni Ni B B Ni Ni B B Ni Ni B B Ni Ni B B Ni Ni B B Ni Ni B B Ni Ni B B Ni Ni B B Ni Ni B B Ni Ni B B Ni Ni B B Ni Ni B B Ni Ni B B Ni Ni B B Ni Ni B B Ni Ni B B Ni Ni B B Ni Ni B B Ni", "substrate_atoms": 132, "positions_from_the_learned_potential_A": [[2.0, 2.58, 6.7], [5.12, 2.58, 6.69], [7.13, 4.03, 7.01], [3.56, 3.56, 7.05], [4.97, 5.07, 7.23], [2.16, 5.07, 7.23], [5.33, 1.36, 8.67], [1.79, 1.36, 8.67], [5.26, 6.15, 8.72], [1.87, 6.15, 8.72], [7.13, 2.78, 8.71], [3.56, 0.15, 8.64], [3.56, 7.02, 8.63], [0.0, 5.93, 8.32], [3.56, 3.02, 8.77], [7.13, 9.93, 8.59], [5.13, 5.03, 10.15], [5.68, 7.64, 9.98], [1.45, 7.65, 9.98], [2.0, 5.03, 10.15], [3.56, 8.76, 10.17], [0.0, 3.65, 10.67], [3.56, 3.73, 10.63], [7.13, 8.95, 10.15], [2.12, 2.55, 10.83], [1.44, 0.04, 10.78], [5.68, 0.04, 10.78], [5.01, 2.55, 10.83], [1.72, 6.45, 12.23], [5.4, 6.45, 12.23], [1.8, 1.18, 12.26], [5.35, 1.18, 12.26], [3.56, 7.64, 12.17], [7.13, 5.1, 12.28], [0.0, 2.08, 12.28], [3.57, 0.52, 12.29], [7.13, 8.04, 12.23], [3.56, 4.65, 12.22], [1.46, 0.0, 13.71], [2.1, 2.52, 13.71], [5.02, 2.52, 13.71], [5.67, 0.0, 13.71], [7.13, 3.78, 14.03], [3.56, 8.82, 14.03], [0.0, 8.82, 14.03], [3.56, 3.78, 14.03], [5.67, 7.56, 14.35], [5.02, 5.04, 14.35], [2.1, 5.04, 14.35], [1.46, 7.56, 14.35], [5.35, 1.26, 15.81], [1.78, 1.26, 15.81], [5.35, 6.3, 15.81], [1.78, 6.3, 15.81], [7.13, 2.52, 15.81], [3.56, 0.0, 15.81], [3.56, 7.11, 15.81], [0.0, 5.49, 15.81], [3.56, 2.97, 15.81], [0.0, 9.63, 15.81], [5.02, 5.04, 17.27], [5.67, 7.56, 17.27], [1.46, 7.56, 17.27], [2.1, 5.04, 17.27], [3.56, 8.82, 17.59], [0.0, 3.78, 17.59], [3.56, 3.78, 17.59], [0.0, 8.82, 17.59], [2.1, 2.52, 17.91], [1.46, 0.0, 17.91], [5.67, 0.0, 17.91], [5.02, 2.52, 17.91], [1.78, 6.3, 19.37], [5.35, 6.3, 19.37], [1.78, 1.26, 19.37], [5.35, 1.26, 19.37], [3.56, 7.56, 19.37], [0.0, 5.04, 19.37], [0.0, 2.07, 19.37], [3.56, 0.45, 19.37], [0.0, 8.01, 19.37], [3.56, 4.59, 19.37], [1.46, 0.0, 20.83], [2.1, 2.52, 20.83], [5.02, 2.52, 20.83], [5.67, 0.0, 20.83], [0.0, 3.78, 21.16], [3.56, 8.82, 21.16], [0.0, 8.82, 21.16], [3.56, 3.78, 21.16], [5.67, 7.56, 21.48], [5.02, 5.04, 21.48], [2.1, 5.04, 21.48], [1.46, 7.56, 21.48], [5.3, 1.35, 22.86], [1.83, 1.36, 22.87], [5.37, 6.24, 22.88], [1.78, 6.26, 22.86], [0.0, 2.55, 22.98], [3.56, 0.02, 22.92], [3.57, 7.11, 22.93], [0.01, 5.52, 22.93], [3.55, 2.99, 22.95], [0.0, 9.64, 23.02], [4.99, 5.08, 24.35], [5.68, 7.57, 24.45], [1.43, 7.57, 24.36], [2.1, 5.08, 24.42], [3.55, 8.66, 24.54], [0.01, 3.78, 24.88], [3.55, 3.94, 24.92], [0.02, 8.73, 24.66], [2.08, 2.59, 25.14], [1.6, 10.06, 25.1], [5.5, 10.07, 25.06], [5.06, 2.62, 25.06], [1.81, 6.27, 26.48], [5.33, 6.37, 26.48], [1.7, 1.2, 26.4], [5.39, 1.28, 26.3], [3.47, 7.82, 26.53], [7.09, 5.16, 26.49], [7.12, 2.01, 26.56], [3.55, 1.14, 26.9], [0.15, 8.05, 26.57], [3.61, 4.82, 26.54], [1.44, 9.98, 27.99], [5.71, 0.12, 27.86], [3.64, 9.32, 28.12], [6.87, 8.85, 28.22], [5.48, 7.57, 28.39], [1.94, 6.21, 28.82], [5.88, 3.96, 39.39], [4.7, 2.29, 38.99], [5.33, 5.7, 38.72], [4.06, 3.91, 37.79], [6.48, 4.8, 37.0], [5.29, 3.13, 36.29], [3.53, 3.16, 35.91], [4.75, 4.86, 35.16], [4.74, 2.35, 34.4], [5.93, 4.04, 33.61], [4.17, 4.07, 33.23], [5.34, 5.77, 32.5], [5.42, 3.27, 31.72], [6.49, 4.91, 30.83], [4.73, 4.87, 30.55], [3.59, 3.21, 30.14], [5.88, 9.0, 39.39], [4.7, 7.33, 38.99], [5.33, 0.66, 38.72], [4.06, 8.95, 37.79], [6.48, 9.84, 37.0], [5.29, 8.17, 36.29], [3.53, 8.2, 35.91], [4.75, 9.9, 35.16], [4.76, 7.37, 34.4], [5.96, 9.09, 33.67], [4.18, 9.11, 33.26], [5.38, 0.74, 32.57], [5.5, 8.3, 31.86], [6.54, 9.88, 30.89], [4.79, 9.93, 30.72], [3.62, 8.22, 30.45], [1.13, 2.28, 39.39], [7.08, 0.61, 38.99], [0.58, 4.02, 38.72], [6.44, 2.23, 37.79], [1.72, 3.12, 37.0], [0.54, 1.45, 36.29], [5.91, 1.48, 35.91], [7.12, 3.18, 35.16], [7.12, 0.66, 34.39], [1.18, 2.37, 33.63], [6.56, 2.41, 33.26], [0.61, 4.09, 32.51], [0.66, 1.61, 31.75], [1.76, 3.2, 30.83], [7.12, 3.21, 30.53], [5.96, 1.51, 30.11], [1.13, 7.32, 39.39], [7.08, 5.65, 38.99], [0.58, 9.06, 38.72], [6.44, 7.27, 37.79], [1.72, 8.16, 37.0], [0.54, 6.49, 36.29], [5.91, 6.52, 35.91], [7.12, 8.22, 35.16], [7.1, 5.69, 34.38], [1.19, 7.39, 33.64], [6.59, 7.43, 33.29], [0.66, 9.14, 32.52], [0.64, 6.59, 31.75], [1.78, 8.23, 30.93], [0.09, 8.25, 30.59], [5.9, 6.64, 30.06], [3.51, 0.6, 39.39], [2.33, 9.01, 38.99], [2.95, 2.34, 38.72], [1.69, 0.55, 37.79], [4.1, 1.44, 37.0], [2.92, 9.85, 36.29], [1.16, 9.88, 35.91], [2.37, 1.5, 35.16], [2.35, 9.08, 34.41], [3.57, 0.68, 33.65], [1.8, 0.74, 33.28], [3.0, 2.4, 32.56], [2.97, 10.05, 31.79], [4.14, 1.48, 30.81], [2.39, 1.57, 30.55], [1.23, 9.99, 30.02], [3.51, 5.64, 39.39], [2.33, 3.97, 38.99], [2.95, 7.38, 38.72], [1.69, 5.59, 37.79], [4.1, 6.48, 37.0], [2.92, 4.81, 36.29], [1.16, 4.84, 35.91], [2.37, 6.54, 35.16], [2.36, 4.02, 34.39], [3.55, 5.7, 33.63], [1.79, 5.74, 33.24], [2.99, 7.42, 32.65], [2.94, 4.94, 31.73], [4.07, 6.42, 30.87], [2.43, 6.7, 29.96], [1.09, 4.79, 29.93]], "relaxed_positions_A": [[2.0, 2.58, 6.7], [5.12, 2.58, 6.69], [7.13, 4.03, 7.01], [3.56, 3.56, 7.05], [4.97, 5.07, 7.23], [2.16, 5.07, 7.23], [5.33, 1.36, 8.67], [1.79, 1.36, 8.67], [5.26, 6.15, 8.72], [1.87, 6.15, 8.72], [7.13, 2.78, 8.71], [3.56, 0.15, 8.64], [3.56, 7.02, 8.63], [0.0, 5.93, 8.32], [3.56, 3.02, 8.77], [7.13, 9.93, 8.59], [5.13, 5.03, 10.15], [5.68, 7.64, 9.98], [1.45, 7.65, 9.98], [2.0, 5.03, 10.15], [3.56, 8.76, 10.17], [0.0, 3.65, 10.67], [3.56, 3.73, 10.63], [7.13, 8.95, 10.15], [2.12, 2.55, 10.83], [1.44, 0.04, 10.78], [5.68, 0.04, 10.78], [5.01, 2.55, 10.83], [1.72, 6.45, 12.23], [5.4, 6.45, 12.23], [1.8, 1.18, 12.26], [5.35, 1.18, 12.26], [3.56, 7.64, 12.17], [7.13, 5.1, 12.28], [0.0, 2.08, 12.28], [3.57, 0.52, 12.29], [7.13, 8.04, 12.23], [3.56, 4.65, 12.22], [1.46, 0.0, 13.71], [2.1, 2.52, 13.71], [5.02, 2.52, 13.71], [5.67, 0.0, 13.71], [7.13, 3.78, 14.03], [3.56, 8.82, 14.03], [0.0, 8.82, 14.03], [3.56, 3.78, 14.03], [5.67, 7.56, 14.35], [5.02, 5.04, 14.35], [2.1, 5.04, 14.35], [1.46, 7.56, 14.35], [5.35, 1.26, 15.81], [1.78, 1.26, 15.81], [5.35, 6.3, 15.81], [1.78, 6.3, 15.81], [7.13, 2.52, 15.81], [3.56, 0.0, 15.81], [3.56, 7.11, 15.81], [0.0, 5.49, 15.81], [3.56, 2.97, 15.81], [0.0, 9.63, 15.81], [5.02, 5.04, 17.27], [5.67, 7.56, 17.27], [1.46, 7.56, 17.27], [2.1, 5.04, 17.27], [3.56, 8.82, 17.59], [0.0, 3.78, 17.59], [3.56, 3.78, 17.59], [0.0, 8.82, 17.59], [2.1, 2.52, 17.91], [1.46, 0.0, 17.91], [5.67, 0.0, 17.91], [5.02, 2.52, 17.91], [1.78, 6.3, 19.37], [5.35, 6.3, 19.37], [1.78, 1.26, 19.37], [5.35, 1.26, 19.37], [3.56, 7.56, 19.37], [0.0, 5.04, 19.37], [0.0, 2.07, 19.37], [3.56, 0.45, 19.37], [0.0, 8.01, 19.37], [3.56, 4.59, 19.37], [1.46, 0.0, 20.83], [2.1, 2.52, 20.83], [5.02, 2.52, 20.83], [5.67, 0.0, 20.83], [0.0, 3.78, 21.16], [3.56, 8.82, 21.16], [0.0, 8.82, 21.16], [3.56, 3.78, 21.16], [5.67, 7.56, 21.48], [5.02, 5.04, 21.48], [2.1, 5.04, 21.48], [1.46, 7.56, 21.48], [5.3, 1.37, 22.93], [1.82, 1.37, 22.93], [5.35, 6.23, 22.91], [1.77, 6.24, 22.9], [0.0, 2.58, 23.0], [3.56, 0.04, 22.9], [3.57, 7.11, 22.92], [0.0, 5.56, 22.87], [3.55, 2.98, 22.95], [0.02, 9.66, 22.97], [5.01, 5.04, 24.36], [5.69, 7.56, 24.38], [1.45, 7.57, 24.35], [2.1, 5.03, 24.36], [3.57, 8.69, 24.55], [0.01, 3.67, 25.0], [3.55, 3.89, 24.96], [0.01, 8.74, 24.65], [2.1, 2.56, 25.19], [1.59, 10.05, 25.07], [5.53, 10.06, 25.0], [5.04, 2.57, 25.14], [1.78, 6.35, 26.37], [5.34, 6.35, 26.43], [1.72, 1.12, 26.47], [5.39, 1.14, 26.4], [3.55, 7.82, 26.49], [7.12, 5.18, 26.47], [7.12, 1.93, 26.57], [3.57, 0.96, 26.91], [0.05, 8.09, 26.44], [3.57, 4.86, 26.52], [1.45, 10.03, 28.01], [5.71, -0.08, 27.83], [3.62, 9.1, 28.3], [7.0, 8.69, 28.25], [5.52, 7.48, 28.38], [1.56, 7.37, 28.4], [5.89, 4.22, 39.44], [4.71, 2.55, 39.04], [5.34, 5.96, 38.77], [4.07, 4.17, 37.84], [6.48, 5.06, 37.05], [5.3, 3.39, 36.34], [3.54, 3.42, 35.96], [4.75, 5.12, 35.22], [4.73, 2.59, 34.46], [5.91, 4.27, 33.64], [4.16, 4.31, 33.33], [5.34, 6.02, 32.53], [5.22, 3.53, 31.72], [6.37, 5.1, 30.85], [4.63, 5.34, 30.57], [3.25, 3.5, 30.16], [5.89, 9.26, 39.44], [4.71, 7.59, 39.04], [5.34, 0.92, 38.77], [4.07, 9.21, 37.84], [6.48, 10.1, 37.05], [5.3, 8.43, 36.34], [3.54, 8.46, 35.96], [4.75, 10.16, 35.22], [4.75, 7.61, 34.45], [5.96, 9.31, 33.68], [4.18, 9.32, 33.32], [5.35, 0.98, 32.65], [5.43, 8.6, 31.8], [6.57, 10.04, 30.83], [4.91, 10.32, 30.77], [3.7, 7.28, 30.57], [1.14, 2.54, 39.44], [7.09, 0.87, 39.04], [0.59, 4.28, 38.77], [6.45, 2.49, 37.84], [1.73, 3.38, 37.05], [0.55, 1.71, 36.34], [5.92, 1.74, 35.96], [7.13, 3.44, 35.22], [7.12, 0.9, 34.43], [1.19, 2.6, 33.63], [6.53, 2.62, 33.27], [0.52, 4.29, 32.59], [0.64, 1.74, 31.81], [1.31, 2.85, 30.17], [6.97, 3.49, 30.61], [6.02, 1.78, 30.15], [1.14, 7.58, 39.44], [7.09, 5.91, 39.04], [0.59, 9.32, 38.77], [6.45, 7.53, 37.84], [1.73, 8.42, 37.05], [0.55, 6.75, 36.34], [5.92, 6.78, 35.96], [7.13, 8.48, 35.22], [7.07, 5.94, 34.44], [1.14, 7.61, 33.69], [6.55, 7.65, 33.27], [0.7, 9.32, 32.54], [0.66, 6.77, 31.78], [1.98, 8.34, 30.94], [0.19, 8.46, 30.65], [6.11, 6.86, 30.06], [3.51, 0.86, 39.44], [2.33, 9.27, 39.04], [2.96, 2.6, 38.77], [1.69, 0.81, 37.84], [4.11, 1.7, 37.05], [2.92, 10.11, 36.34], [1.16, 10.14, 35.96], [2.38, 1.76, 35.22], [2.33, 9.33, 34.48], [3.54, 0.88, 33.66], [1.81, 0.92, 33.27], [3.01, 2.55, 32.6], [3.11, 10.03, 31.64], [4.14, 1.78, 30.83], [2.44, 1.67, 30.56], [1.21, 10.18, 29.99], [3.51, 5.9, 39.44], [2.33, 4.23, 39.04], [2.96, 7.64, 38.77], [1.69, 5.85, 37.84], [4.11, 6.74, 37.05], [2.92, 5.07, 36.34], [1.16, 5.1, 35.96], [2.38, 6.8, 35.22], [2.34, 4.25, 34.43], [3.57, 5.98, 33.69], [1.76, 5.97, 33.33], [2.92, 7.72, 32.76], [2.92, 5.09, 31.99], [3.05, 5.52, 29.95], [1.98, 6.85, 29.61], [1.16, 4.91, 30.12]], "largest_force_eV_per_A": 0.147}, "notes_on_the_results": {"warnings": ["Y₂Ti₂O₇'s bare levels, and so the dipole, are those of its partly filled plane, and may be far from a real surface's. So may the line-up, where the crystals hardly bond.", "The joined cell has rearranged, moving an atom of B in NiB by 2.1 Å, and another search could end elsewhere."]}, "run_times": ["structure search with the learned potential PET-MAD and D3 (228 atoms): 1,048 s on 16 vCPUs (AMD EPYC).", "r²SCAN+rVV10 potentials and edges of a bulk crystal in our DFT code (22 atoms): 8 s on 16 vCPUs (AMD EPYC).", "HSE06 band edges of a bulk crystal in our DFT code (22 atoms): 8 s on 60 vCPUs (AMD EPYC).", "r²SCAN+rVV10 relaxation of a slab in our DFT code, 3 runs (96 to 228 atoms): 77 to 2,020 s each on 16 vCPUs (AMD EPYC, Intel Xeon).", "r²SCAN+rVV10 single point of a slab in our DFT code (228 atoms): 445 s on 60 vCPUs (AMD EPYC).", "r²SCAN+rVV10 single point of a slab in our DFT code, 2 runs (96 to 132 atoms): 125 to 201 s each on 16 vCPUs (AMD EPYC, Intel Xeon)."]}